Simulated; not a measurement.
{"property": "segregation of a dopant, solute or vacancy to a planar fault", "host": "InP", "host_structure": "zinc-blende", "fault": "intrinsic stacking fault on (1 1 1)", "guest": "interstitial H, at a charge of +1", "series": ["Interstitials at the intrinsic stacking fault on (1 1 1) in zinc-blende InP"], "definition": "A segregation energy is that of the cell with the guest at a site, less that with it at the reference, 11.8 Å from the fault's middle. A negative one means that the fault binds the guest. The cell has a uniform background of opposite charge, and no free carriers. The record is for this charge alone, which needn't be the stable one. The fault is polar: in r²SCAN an electron's potential energy steps by +0.033 eV across it, as the height rises towards the cation face. So a positive guest lies 0.033 eV higher anywhere below the fault, until free carriers screen the step. Its energies are shifted to count from the crystal on the other side, with the repeated cell's own field taken out. Every method takes r²SCAN's step, so they agree more than they otherwise would. ", "method": "r²SCAN in VASP 6.6.1, with plane waves and PAW, in a fixed periodic cell of 192 sites, in which the faults lie 27 Å apart and the guest 14.6 Å from its images. The learned potential PET-MAD, which knows no charge, relaxed 24 starts, in the empty spheres and bonds near the fault and far from it. r²SCAN relaxed every atom from 15 starts, among them the potential's lowest forms, shaken and without symmetry. It took the PAW files P, In and H, and our own optimiser moved the atoms. Any Bader charges are critic2's, on VASP's grid, and any moments are within the PAW spheres. The plane waves had a cutoff of 350 eV, with Gaussian smearing of 0.01 eV, and energies are taken to zero width. The k-mesh was 2×2×1, shifted off Γ. Each final structure was run with and without spin, unless it had closed shells and a gap of over 0.4 eV, and the lower state kept. HSE06 and PBEsol repeated the main sites as single points on r²SCAN's structures, at 350 and 350 eV. The structures were scaled by 0.998 for PBEsol, which brings the pure host to that functional's own volume. HSE06 began from r²SCAN's spin, at the one k-point (¼, ¼, ¼) and with a coarser grid for the orbitals, and its energies add r²SCAN's change from those to its own mesh and grid. There is no spin–orbit coupling, and no vibration or temperature. Neighbours are listed out to 3.14 Å, or to 1.22 times the nearest one's distance if that is more. The clean fault's and the perfect crystal's values are from smaller cells, with their own meshes and cutoffs. VASP's warning BRMIX is harmless where it comes from starting a charged cell with neutral atoms' densities.", "known_errors": "No segregation energy has been checked against a measurement. Wider or longer cells moved ten guests' energies by 0.003 eV (3%) on average, and at most by 0.019. A search with about three times the starts, and harder shakes, changed one of 32 cases drawn at random by over 0.01 eV: an interstitial H, by 0.08. None of those guests had a lone pair. Any checks and tests that are quoted were made in another program, our DFT code, on like cells. On 33 cases in semiconductors, the two programs' segregation energies differed on average by 0.005 eV (2%) in r²SCAN and 0.004 (2%) in HSE06, and at most by 0.04 of 1.5 eV.", "segregation_energy_on_the_lowest_site_found_in_the_fault's_own_layers_eV": {"r2SCAN": -0.043, "HSE06": -0.047, "PBEsol": -0.044}, "agreement": "The methods agree on the sign. They span 0.004, or 9% of their mean size.", "sites": [{"height_ang": -0.11, "segregation_energy_eV": {"r2SCAN": 0.022}, "r2SCAN": {"neighbours_ang": "1 P at 1.418, 1 In at 2.177", "bader_charge_e": -0.5, "gap_on_a_mesh_that_misses_the_band_edges_eV": 1.78}}, {"height_ang": -1.08, "segregation_energy_eV": {"r2SCAN": 0.213}, "r2SCAN": {"neighbours_ang": "1 P at 1.423, 1 In at 2.677, 1 In at 2.737, 1 In at 2.745, 1 P at 3.016, 1 P at 3.024", "bader_charge_e": -0.4, "gap_on_a_mesh_that_misses_the_band_edges_eV": 1.48}}, {"height_ang": -1.49, "segregation_energy_eV": {"r2SCAN": 0.017}, "r2SCAN": {"neighbours_ang": "1 P at 1.419, 1 In at 2.160", "bader_charge_e": -0.5, "gap_on_a_mesh_that_misses_the_band_edges_eV": 1.74}}, {"height_ang": 1.94, "segregation_energy_eV": {"r2SCAN": -0.043, "HSE06": -0.047, "PBEsol": -0.044}, "r2SCAN": {"neighbours_ang": "1 P at 1.420, 1 In at 2.217", "bader_charge_e": -0.5, "gap_on_a_mesh_that_misses_the_band_edges_eV": 1.8}}, {"height_ang": 3.31, "segregation_energy_eV": {"r2SCAN": 0.015}, "r2SCAN": {"neighbours_ang": "1 P at 1.418, 1 In at 2.166", "bader_charge_e": -0.5, "gap_on_a_mesh_that_misses_the_band_edges_eV": 1.78}}, {"height_ang": -3.54, "segregation_energy_eV": {"r2SCAN": 0.028}, "r2SCAN": {"neighbours_ang": "1 P at 1.420, 1 In at 2.171", "bader_charge_e": -0.5, "gap_on_a_mesh_that_misses_the_band_edges_eV": 1.76}}, {"height_ang": -4.93, "segregation_energy_eV": {"r2SCAN": 0.043}, "r2SCAN": {"neighbours_ang": "1 P at 1.418, 1 In at 2.162", "bader_charge_e": -0.5, "gap_on_a_mesh_that_misses_the_band_edges_eV": 1.71}}, {"height_ang": 5.37, "segregation_energy_eV": {"r2SCAN": -0.038}, "r2SCAN": {"neighbours_ang": "1 P at 1.419, 1 In at 2.218", "bader_charge_e": -0.5, "gap_on_a_mesh_that_misses_the_band_edges_eV": 1.79}}, {"height_ang": -11.78, "role": "the reference", "stands_at_eV": 0.032, "r2SCAN": {"neighbours_ang": "1 P at 1.419, 1 In at 2.168", "bader_charge_e": -0.5, "gap_on_a_mesh_that_misses_the_band_edges_eV": 1.69}}, {"height_ang": 12.27, "segregation_energy_eV": {"r2SCAN": 0.0}, "r2SCAN": {"neighbours_ang": "1 P at 1.420, 1 In at 2.166", "bader_charge_e": -0.5, "gap_on_a_mesh_that_misses_the_band_edges_eV": 1.7}}, {"height_ang": 12.71, "segregation_energy_eV": {"r2SCAN": 0.259}, "r2SCAN": {"neighbours_ang": "1 P at 1.424, 1 In at 2.665, 1 In at 2.696, 1 In at 2.715, 1 P at 2.986, 1 P at 3.026, 1 P at 3.046", "bader_charge_e": -0.4, "gap_on_a_mesh_that_misses_the_band_edges_eV": 1.46}}], "clean_fault_r2SCAN": {"energy_mJ_per_m2": 17.8, "expansion_along_the_normal_ang": 0.016, "volume_for_each_site_ang3": 26.3}, "perfect_crystal_r2SCAN": {"space_group": "F-43m (216)", "unstrained_cell_to_which_the_indices_refer": {"a_ang": 5.946, "b_ang": 5.946, "c_ang": 5.946, "alpha": 90.0, "beta": 90.0, "gamma": 90.0}, "bulk_modulus_at_fixed_shape_and_sites_GPa": 70, "unstrained_gap_on_its_own_denser_mesh_eV": 0.94}, "structures_r2SCAN": {"about": "The atoms are those nearest the guest, in Å from it, with z along the fault's normal.", "cell_ang": [[12.614, -7.283, 0.0], [0.0, 14.566, 0.0], [0.0, 0.0, 27.482]], "at_a_height_of_1.94_ang": ["H 0.000 0.000 0.000", "P 0.010 -0.013 1.420", "In 0.013 -0.018 -2.216", "In 0.011 2.518 2.001", "In -2.182 -1.280 2.000", "In 2.204 -1.279 1.995", "P 0.012 2.492 -2.414", "P -2.162 -1.271 -2.416", "P 2.187 -1.272 -2.416", "P -2.101 3.634 1.076", "P -4.205 -0.008 1.075", "P 2.124 3.634 1.076", "P -2.092 -3.668 1.075", "P 4.229 -0.008 1.074", "P 2.115 -3.669 1.074", "In -2.126 3.634 -1.501", "In -4.219 0.010 -1.501", "In 2.150 3.634 -1.501", "In -2.082 -3.693 -1.501", "In 4.243 0.010 -1.502", "In 2.105 -3.694 -1.502"], "at_the_reference": ["H 0.000 0.000 0.000", "P 0.002 -0.003 1.419", "In 0.000 -0.002 -2.168", "In 0.002 2.535 1.977", "In -2.196 -1.273 1.977", "In 2.200 -1.273 1.976", "P 2.164 1.248 -2.443", "P -2.166 1.248 -2.444", "P 0.000 -2.502 -2.443", "P -2.109 3.643 1.037", "P -4.212 0.001 1.037", "P 2.112 3.644 1.038", "P 4.216 0.001 1.037", "P -2.102 -3.655 1.037", "P 2.105 -3.655 1.037", "In -2.087 3.676 -1.535", "In 2.086 3.676 -1.535", "In 4.228 -0.034 -1.535", "In -4.229 -0.034 -1.535", "In -2.142 -3.648 -1.535", "In 2.142 -3.648 -1.535"]}, "run_times": ["r²SCAN relaxation of the perfect crystal, in VASP (2 atoms): 128 s on 16 vCPUs (AMD EPYC).", "r²SCAN relaxation of a fault, with single points of it and of the perfect crystal, in VASP, 2 runs (16 to 28 atoms): 157 to 460 s each on 32 vCPUs (AMD EPYC).", "a search of a guest's sites and forms on the learned potential PET-MAD (192 atoms): 200 s on 16 vCPUs (AMD EPYC).", "r²SCAN runs of the wide cell without a guest, in VASP, 2 runs (192 atoms): 568 to 2,124 s each on 32 vCPUs (AMD EPYC).", "r²SCAN relaxation and single point of a guest at one site, in VASP, 15 runs (193 atoms): 1,439 to 14,026 s each on 32 vCPUs (AMD EPYC, Intel Xeon).", "HSE06 single points on r²SCAN's structures, in VASP, 2 runs (193 atoms): 2,865 to 3,029 s each on 32 vCPUs (AMD EPYC, Intel Xeon).", "PBEsol search for the perfect crystal's volume, in VASP (2 atoms): 20 s on 16 vCPUs (AMD EPYC).", "PBEsol single points on r²SCAN's structures, in VASP, 2 runs (193 atoms): 248 to 286 s each on 32 vCPUs (Intel Xeon)."]}